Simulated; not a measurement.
{"material": "P-3m1 Pd₃P₂S₈(0001) on Fd-3m Si(111)", "family": "junctions of semiconductors and insulators", "design": {"substrate": "Si", "film": "Pd3P2S8", "fit": 1}, "method": "One abrupt interface between two stoichiometric slabs in vacuum, at 0 K, with the film strained to the substrate. Indices are on the axes of each space group's standard setting. Each crystal was relaxed beforehand in r²SCAN+rVV10 in VASP. The learned potential PET-MAD ranked its faces and endings, and with D3 chose the arrangement, and but for magnetic metals and some other magnets set the film's thinning and inner displacements and each slab's far face, which DFT holds as they are. r²SCAN+rVV10 in our DFT code (PAW, 480 eV, dipole correction) relaxed up to 6 Å on each side of the interface, and the same atoms of each slab alone, for up to three pairs of endings. The values are those of the pair with the highest work of separation less the cost of its two cuts, which is the potential's less what the bare slabs gain in DFT. A bare slab of diamond, Si, Ge or SiC is then run again, as a single point, from parallel and opposed spins on its atoms that lack a fourth neighbour. If that lowers it by over 0.02 J/m², the joined cell is run from the same start. A cell that spin lowers by over 0.005 J/m², and leaves with a force of over 0.3 eV/Å, is relaxed again with it, and each cell's lowest state counts. That is done for the first pair of endings, and for any other that trails it by less than the first's bare slabs gain plus 0.15 J/m², and their ranking then counts each joined cell's gain too. Band edges are those of the unstrained bulk crystals in HSE06, plus any spin–orbit shift, lined up by the atoms' potentials in each slab's middle, and followed to the interface along any field there. The spin–orbit shifts of Pd₃P₂S₈ are from r²SCAN in VASP.", "check_against_measurements": {"summary": "The valence offsets were compared with published measurements on 103 pairs, whatever face was measured, and the conduction offsets on 40, many of them derived from measured gaps. They were 0.91 and 0.93 eV off (root mean square). Half of the valence offsets were within 0.38 eV, but 19 missed by over 1 eV, and the worst by 3.9 eV. Sorted afterwards, those with a face that is said to be made neutral by a partly filled plane, or with a warning of a field, did no better than predicting no change, and those with a gap of over 6 eV were about 1.2 eV off. The work and the dipole are unchecked. About a fifth of the library was added after this comparison: most of its magnets, ordered alloys and semimetals, every crystal of over 24 atoms, and those with Pr, Nd or a noble gas.", "properties": {"valence offset": {"bar": "missed, with a mean error in a change of 0.92 eV, against a bar of 0.35 and 1.76 for predicting no change", "least_change_taken_as_resolved": "0.95 eV"}, "conduction offset": {"bar": "missed, with a mean error in a change of 0.70 eV, against a bar of 0.35 and 1.42 for predicting no change", "least_change_taken_as_resolved": "0.95 eV"}}}, "known_limit": "Our DFT code often warns that a k-mesh, which is shifted off Γ, lacks the crystal's symmetry. For 107 bulk crystals with that warning, the HSE06 gaps were within 0.1 eV of VASP's. Its effect on the slabs is untested.", "warnings": ["Nothing tests how far the two crystals would react in time, or whether this interface could be grown. Other faces, endings or oxygen contents can give very different values."], "caution": "Some of these results are doubtful; see the notes after them.", "substrate": {"formula": "Si", "space_group": "Fd-3m", "lattice_lengths_A": [5.431, 5.431, 5.431], "face": "(111)", "cells_in_the_ending": 1, "outer_planes_before_relaxing": "Si, Si at 0.8 Å", "hse06_gap_eV": 1.12, "r2scan_rvv10_gap_without_spin_orbit_coupling_eV": 0.72, "spin_orbit_coupling_included": false, "bare_ionisation_energy_eV": 5.17, "bare_electron_affinity_eV": 4.05}, "film": {"formula": "Pd3P2S8", "space_group": "P-3m1", "lattice_lengths_A": [6.863, 6.863, 7.261], "face": "(0001)", "cells_in_the_ending": 1, "outer_planes_before_relaxing": "S, P at 1.9 Å, S₃ at 3.0 Å", "on_the_relaxed_bare_face": "each element's outermost atom lies at a depth of 0.0 Å for S, 1.9 Å for P and 4.4 Å for Pd", "note": "The lattice lengths are the unstrained crystal's, and the bare levels the strained film's.", "hse06_gap_eV": 2.52, "r2scan_rvv10_gap_without_spin_orbit_coupling_eV": 1.69, "spin_orbit_coupling_included": true, "bare_ionisation_energy_eV": 7.0, "bare_electron_affinity_eV": 4.47}, "fit": "1 cell of Pd₃P₂S₈(0001) on 3 of Si(111), with [2-1-10] along [1-21], in 38.3 Å² and 90 atoms; the film is strained by −3.1% and −3.1% in the plane and +2.5% along its normal", "values": {"valence_offset_eV": null, "conduction_offset_eV": null, "work_of_separation_J_per_m2": null, "shortest_distance_across_A": null, "interface_dipole_eV": null, "alignment": null}, "standard_errors": {}, "definitions": {"valence_offset_eV": "The film's valence edge less the substrate's.", "conduction_offset_eV": "The film's conduction edge less the substrate's.", "work_of_separation_J_per_m2": "The energy to part the interface into two relaxed slabs, with the film still strained.", "shortest_distance_across_A": "The shortest distance between an atom of the substrate and one of the film.", "interface_dipole_eV": "How far joining raises the film's levels against the substrate's, from where a common vacuum level puts them."}, "search": ["Si ends, before relaxing and in one cell of its face, in Si, Si at 0.8 Å", "Pd₃P₂S₈ ends, before relaxing and in one cell of its face, in S, P at 1.9 Å, S₃ at 3.0 Å", "the far face of Si, away from the interface, is capped with hydrogen, which the count of atoms includes"], "other_endings": [], "bonding": null, "structure": {"cell_A": [[0.0, 6.652, 0.0], [-5.76, -3.326, 0.0], [0.0, 0.0, 64.0]], "symbols": "Si Si Si Si Si Si Si Si Si Si Si Si Si Si Si Si H Si Si Si Si Si Si Si Si Si Si Si Si Si Si Si Si H Si Si Si Si Si Si Si Si Si Si Si Si Si Si Si Si H S P S S S Pd Pd Pd S S S P S S P S S S Pd Pd Pd S S S P S S P S S S Pd Pd Pd S S S P S", "substrate_atoms": 51, "positions_from_the_learned_potential_A": [[-3.83, 0.0, 8.72], [-1.91, 1.11, 9.48], [-1.91, 1.11, 11.83], [-3.83, 2.22, 12.61], [-3.84, 2.22, 14.95], [-3.84, -0.0, 15.74], [-3.84, -0.0, 18.09], [-1.92, 1.11, 18.87], [-1.92, 1.11, 21.22], [-3.84, 2.22, 22.01], [-3.84, 2.22, 24.36], [-3.84, 0.0, 25.14], [-3.84, -0.01, 27.5], [-1.92, 1.11, 28.27], [-1.81, 1.2, 30.64], [-3.84, 2.25, 31.25], [-3.83, 0.01, 7.23], [-5.75, 3.33, 8.72], [-3.83, 4.44, 9.48], [-3.83, 4.44, 11.83], [-5.75, -1.11, 12.61], [-0.0, 2.22, 14.95], [-5.76, 3.33, 15.74], [-5.76, 3.33, 18.09], [-3.84, -2.22, 18.87], [-3.84, -2.22, 21.22], [-5.76, -1.11, 22.01], [-5.76, -1.11, 24.36], [-5.76, 3.33, 25.14], [-0.01, 6.65, 27.5], [-3.85, -2.22, 28.31], [-3.96, -2.11, 30.7], [-0.03, 2.26, 31.77], [-5.75, 3.33, 7.23], [-1.91, 3.33, 8.72], [-5.75, 1.11, 9.48], [-5.75, 1.11, 11.83], [-1.91, 5.55, 12.61], [-1.92, -1.11, 14.95], [-1.92, 3.33, 15.74], [-1.92, 3.33, 18.09], [-0.0, 4.43, 18.87], [-0.0, 4.43, 21.22], [-1.92, 5.54, 22.01], [-1.92, 5.54, 24.36], [-1.92, 3.33, 25.14], [-1.94, 3.33, 27.49], [-0.01, 4.42, 28.25], [-0.01, 4.33, 30.61], [-1.92, -1.08, 31.08], [-1.91, 3.33, 7.23], [-1.85, -1.06, 56.77], [-1.85, -1.05, 54.87], [-0.93, 0.53, 53.8], [-3.67, -1.06, 53.8], [-0.93, 4.02, 53.79], [-5.69, 2.27, 52.39], [-2.81, 0.61, 52.4], [-2.81, 3.93, 52.39], [-4.68, 0.69, 51.0], [-1.94, 2.27, 51.0], [-4.68, 3.86, 51.0], [-3.76, 2.27, 49.93], [-1.85, -1.06, 49.35], [-3.77, 2.27, 48.02], [-1.84, -1.06, 47.44], [-0.93, 0.52, 46.37], [-3.67, -1.05, 46.37], [-0.94, 4.01, 46.37], [-5.69, 2.27, 44.96], [-2.8, 0.61, 44.96], [-2.81, 3.93, 44.96], [-4.68, 0.69, 43.55], [-1.94, 2.27, 43.55], [-4.68, 3.85, 43.56], [-3.76, 2.27, 42.49], [-1.85, -1.06, 41.91], [-3.77, 2.27, 40.58], [-1.84, -1.06, 40.0], [-0.93, 0.53, 38.93], [-3.65, -1.07, 38.88], [-0.95, 4.02, 38.89], [-5.71, 2.29, 37.53], [-2.78, 0.6, 37.52], [-2.8, 3.94, 37.46], [-4.71, 0.63, 36.2], [-1.92, 2.26, 36.0], [-4.71, 3.88, 36.04], [-3.83, 2.2, 35.18], [-4.36, 1.61, 33.31]], "relaxed_positions_A": [[-3.83, 0.0, 8.72], [-1.91, 1.11, 9.48], [-1.91, 1.11, 11.83], [-3.83, 2.22, 12.61], [-3.84, 2.22, 14.95], [-3.84, 0.0, 15.74], [-3.84, 0.0, 18.09], [-1.92, 1.11, 18.87], [-1.92, 1.11, 21.22], [-3.84, 2.22, 22.01], [-3.84, 2.22, 24.36], [-3.84, 0.0, 25.14], [-3.83, -0.01, 27.5], [-1.92, 1.11, 28.28], [-1.82, 1.2, 30.65], [-3.85, 2.25, 31.21], [-3.83, 0.01, 7.23], [-5.75, 3.33, 8.72], [-3.83, 4.44, 9.48], [-3.83, 4.44, 11.83], [-5.75, -1.11, 12.61], [0.0, 2.22, 14.95], [-5.76, 3.33, 15.74], [-5.76, 3.33, 18.09], [-3.84, -2.22, 18.87], [-3.84, -2.22, 21.22], [-5.76, -1.11, 22.01], [-5.76, -1.11, 24.36], [-5.76, 3.33, 25.14], [-0.0, 6.65, 27.5], [-3.85, -2.21, 28.32], [-3.98, -2.11, 30.72], [-0.05, 2.27, 31.79], [-5.75, 3.33, 7.23], [-1.91, 3.33, 8.72], [-5.75, 1.11, 9.48], [-5.75, 1.11, 11.83], [-1.91, 5.55, 12.61], [-1.92, -1.11, 14.95], [-1.92, 3.33, 15.74], [-1.92, 3.33, 18.09], [0.0, 4.43, 18.87], [0.0, 4.43, 21.22], [-1.92, 5.54, 22.01], [-1.92, 5.54, 24.36], [-1.92, 3.33, 25.14], [-1.94, 3.33, 27.5], [-0.01, 4.42, 28.24], [-0.02, 4.32, 30.59], [-1.92, -1.08, 31.05], [-1.91, 3.33, 7.23], [-1.84, -1.05, 56.79], [-1.84, -1.05, 54.89], [-0.92, 0.54, 53.81], [-3.66, -1.05, 53.81], [-0.92, 4.02, 53.81], [-5.68, 2.28, 52.41], [-2.8, 0.62, 52.41], [-2.8, 3.94, 52.41], [-4.67, 0.7, 51.01], [-1.93, 2.28, 51.01], [-4.67, 3.86, 51.01], [-3.76, 2.28, 49.95], [-1.84, -1.05, 49.37], [-3.76, 2.28, 48.04], [-1.84, -1.05, 47.46], [-0.92, 0.53, 46.39], [-3.66, -1.04, 46.39], [-0.93, 4.02, 46.39], [-5.68, 2.28, 44.98], [-2.79, 0.61, 44.98], [-2.8, 3.94, 44.98], [-4.67, 0.7, 43.57], [-1.93, 2.28, 43.57], [-4.67, 3.86, 43.57], [-3.76, 2.28, 42.5], [-1.84, -1.05, 41.92], [-3.76, 2.28, 40.59], [-1.84, -1.05, 40.01], [-0.91, 0.55, 38.98], [-3.65, -1.06, 38.92], [-0.93, 4.02, 38.93], [-5.7, 2.31, 37.55], [-2.76, 0.61, 37.54], [-2.79, 3.94, 37.47], [-4.69, 0.66, 36.23], [-1.92, 2.27, 35.98], [-4.69, 3.87, 36.03], [-3.82, 2.2, 35.14], [-4.34, 1.57, 33.3]], "largest_force_eV_per_A": 0.233}, "spins_of_the_dangling_bonds": ["from a start with opposed spins, and in our DFT code's spheres, the 3 atoms with dangling bonds on Si's joining face keep 0.22 to 0.23 µB, of both signs, when it's bare, and 0.01 to 0.17 µB in the joined cell", "spin on the dangling bonds of its joining face lowers Si's bare slab by 0.21 J/m², once it's relaxed again", "starting the dangling bonds with spin lowers the joined cell by 0.04 J/m²"], "notes_on_the_results": {"warnings": ["Alone, the slab of Si isn't fully reconstructed, and only its spins keep states out of the depths of its gap. Its bare levels, the dipole and the work may therefore be far from a real surface's, and so may the line-up where the crystals hardly bond.", "The joined cell has next to no gap in r²SCAN, so the offsets depend on how the states there are filled.", "The dangling bonds' spins were started only in the collinear ways that the method names, on structures that were found without them. r²SCAN often favours magnetism too much, and the real face may have none."], "why_null": "Values of valence_offset_eV, conduction_offset_eV, work_of_separation_J_per_m2, shortest_distance_across_A, interface_dipole_eV, alignment and bonding that aren't known to be sound are left out."}, "run_times": ["structure search with the learned potential PET-MAD and D3 (90 atoms): 158 s on 16 vCPUs (AMD EPYC).", "r²SCAN+rVV10 potentials and edges of a bulk crystal in our DFT code, 2 runs (2 to 13 atoms): 5 to 12 s each on 16 vCPUs (Intel Xeon).", "HSE06 band edges of a bulk crystal in our DFT code, 2 runs (2 to 13 atoms): 6 to 12 s each on 16 vCPUs (AMD EPYC, Intel Xeon).", "r²SCAN+rVV10 relaxation of a slab in our DFT code, 3 runs (39 to 90 atoms): 39 to 345 s each on 16 vCPUs (AMD EPYC, Intel Xeon).", "r²SCAN+rVV10 single point of a slab in our DFT code, 3 runs (39 to 90 atoms): 24 to 108 s each on 16 vCPUs (AMD EPYC).", "r²SCAN+rVV10 single point of a slab, from further starts of its spins, in our DFT code, 4 runs (51 to 90 atoms): 56 to 254 s each on 16 vCPUs (AMD EPYC, Intel Xeon).", "r²SCAN+rVV10 relaxation of a slab, from further starts of its spins, in our DFT code (51 atoms): 287 s on 16 vCPUs (Intel Xeon).", "HSE06 band edges of Si, at listed points and over the zone, in our DFT code (2 atoms): 7 s on 16 vCPUs (AMD EPYC).", "HSE06 band edges of Pd₃P₂S₈, at listed points and over the zone, in our DFT code (13 atoms): 45 s on 16 vCPUs (Intel Xeon)."]}